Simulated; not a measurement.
{"property": "nucleation of a metal on a surface: a small cluster, flat against heaped", "metal": "Ni", "atoms": 6, "substrate": "monolayer 1T-PtSe₂", "series": ["Ni clusters on monolayer 1T-PtSe₂, by the number of atoms", "Clusters of 6 atoms on monolayer 1T-PtSe₂, by the metal", "Clusters of 6 Ni atoms, by the substrate"], "slab": "It's one free-standing layer. Its cell has 48 atoms.", "method": "Plane-wave PAW DFT, with a dipole correction, a 2×2 k-mesh and 0.03 eV of Gaussian smearing, from which the energies are extrapolated to none. r²SCAN+rVV10 (cutoff 570 eV) chose the structures. PBEsol (420 eV) and rev-vdW-DF2 (420 eV) relaxed those again wherever they give a value, with no wider search. Each of these has its own lattice constant. HSE06+D3(BJ) (420 eV) gives single points on r²SCAN+rVV10's structures. In the DFT code each final energy had a search for lower electronic states with collinear spins, which doesn't try every magnetic order. There is no spin–orbit, zero-point or thermal term, and no vibrations were calculated. The free atom is in each method's lowest state, which needn't be the real atom's.", "search": "The learned potentials PET-MAD-S v1.6.0 and PET-OMat-S v1.0.0 (with D3) and a third one relaxed 530 random, grown and altered starts, and any that split or came within 4.3 Å of its periodic image was dropped. r²SCAN+rVV10 at 450 eV on a 1×1 k-mesh shifted off Γ began to relax 24 of their low structures, and went on with 9, of which 5 had the full settings. A potential also chose some of the relaxations' steps, but every structure here ends on DFT's own forces (at most 0.06 eV/Å, or 0.08 in the other relaxed methods). HSE06+D3(BJ)'s values for the flat cluster of 6 are from another structure, which another search had chosen, and which is 0.11 eV lower in that method. HSE06+D3(BJ)'s values for the heaped cluster of 6 are from another structure, which another search had chosen, and which is 0.06 eV lower in that method. The flat cluster was relaxed from a structure that another search had found. The heaped cluster was relaxed from a structure that another search had found.", "definitions": "A cluster is heaped if an atom sits on top of others, or stands over 1.2 Å above one and clearly further from the slab, so an upright one counts. Any other is called flat, and can be tilted, puckered or even three-dimensional. Either may be a saddle. One under which a bond of the slab has parted counts apart, as reacted. Reactions, alloying and defects weren't searched for. But for their difference, the energies are of the lower of flat and heaped, and a positive binding is a gain.", "known_errors": "This method missed our own marks against measurements. In r²SCAN+rVV10, dimers' binding on metals had a median error of 47% (0.09 eV; always guessing the measured median gives 34%), too strong in 6 of 14, with the right sign in 10 of 11 changes over 0.1 eV. Lone atoms' binding, nearly all on metals, had a median error of 26% (0.53 eV; always guessing the measured median gives 15%), too strong in 21 of 26, with the right sign in 48 of 62 changes over 0.1 eV. Whether the flat cluster of six is the lower gave the observed wetting in 50 of 59 pairs, and wrongly said 'wets' in 9 and 'does not wet' in 0, while guessing that metals alone are wetted gets 50. No nitride, silica or passivated face was among these. A search of twice the effort from another seed, on 25 random pairs of this sort, ended over 0.1 eV lower for 8 of 129 structures and as much higher for 1 (by at most 1.2 eV, or 11% of that one's binding against free atoms). It found 6 forms that the first hadn't, and missed 3. With a denser mesh (and a metal one layer thicker) or a wider sheet, the binding per atom of 12 clusters of four against free atoms moved by at most 0.09 eV (2%). Heaped less flat moved by at most 0.11 eV (10% of its mean size), but for one case whose new search missed the lowest heap, by 2.0 eV.", "doubts": ["Some of these results are doubtful; see the notes after them."], "note": "Its flat form's atoms differ in height by 1.5 Å, so that form isn't a level layer.", "energies_eV": {"heaped less flat, for the whole cluster (positive if flat is lower)": {"r²SCAN+rVV10": -0.48, "rev-vdW-DF2": -0.4, "HSE06+D3(BJ)": -0.32}, "binding per atom, against lone adatoms": {"r²SCAN+rVV10": 0.46, "PBEsol": 0.35, "rev-vdW-DF2": 0.41, "HSE06+D3(BJ)": 0.76}, "binding of the last atom, against a lone adatom": {"r²SCAN+rVV10": 1.01, "PBEsol": 0.8, "rev-vdW-DF2": 0.81}, "energy per atom over the bulk metal": {"r²SCAN+rVV10": 1.68, "PBEsol": 1.54, "rev-vdW-DF2": 1.52}, "binding per atom, against free atoms": {"r²SCAN+rVV10": 3.17, "PBEsol": 3.92, "rev-vdW-DF2": 3.36, "HSE06+D3(BJ)": 2.39}, "binding against two clusters, of 4 and 2 atoms": {"r²SCAN+rVV10": 1.42, "PBEsol": 1.47, "rev-vdW-DF2": 1.38, "HSE06+D3(BJ)": 1.64}, "binding against two clusters, of 3 and 3 atoms": {"r²SCAN+rVV10": 1.56, "PBEsol": 1.2, "rev-vdW-DF2": 1.16}}, "agreement_on_the_sign": {"heaped less flat, for the whole cluster (positive if flat is lower)": "all 3 methods agree", "binding per atom, against lone adatoms": "all 4 methods agree"}, "changes_of_form": ["In PBEsol the flat cluster became heaped."], "reacted_over_the_lowest_intact_in_r²SCAN+rVV10_eV": -5.28, "structures_in_r²SCAN+rVV10": {"surface_cell_ang": [[14.74, 0.0], [7.37, 12.76]], "flat": {"shape": "three-dimensional", "raised_atoms": 0, "distances_between_neighbours_ang": [2.32, 2.32, 2.32, 2.32, 2.34, 2.36, 2.45, 2.5, 2.59], "each_atom's_nearest_in_the_slab_ang": ["Se 2.81", "Se 2.41", "Se 2.27, Se 2.32", "Se 2.28, Se 2.33, Se 2.55", "Se 2.30, Se 2.35, Se 2.47", "Se 2.20, Se 2.27"], "heights_over_the_clean_slab's_highest_atom_but_H_ang": [2.58, 1.78, 1.23, 1.11, 1.04, 1.22], "largest_move_of_a_slab_atom_but_H_ang": 0.29, "bader_charge_e": 1.07, "atoms'_Hirshfeld_moments_muB": [1.0, 0.9, 0.5, 0.2, 0.5, 0.3], "moment_of_the_cell_muB": 3.5, "work_function_eV": 4.42, "binding_within_the_cluster_lifted_off_and_frozen_eV": 12.17, "binding_of_that_frozen_cluster_to_the_slab_eV": 6.37, "distance_to_its_periodic_image_ang": 10.2, "atoms_from_its_middle_ang": ["Ni -0.81 -0.06 1.09", "Ni -0.12 -2.13 0.29", "Ni 1.10 -0.24 -0.26", "Ni -0.31 1.83 -0.38", "Ni -2.14 -1.17 -0.45", "Ni 2.28 1.76 -0.27"], "nearest_slab_atoms_ang": ["Se 1.19 3.22 -1.52", "Se 3.15 -0.04 -1.33", "Se -0.62 0.02 -1.72", "Se -2.42 -3.23 -1.54", "Se 1.22 -3.19 -1.42", "Se -4.13 -0.15 -1.50", "Se -2.25 3.07 -1.47", "Pt -2.45 -1.16 -3.10", "Pt 3.16 2.08 -2.83", "Pt -0.54 2.12 -3.09", "Pt 1.32 -1.13 -2.86", "Se 4.96 3.14 -1.44"]}, "heaped": {"shape": "three-dimensional", "raised_atoms": 1, "distances_between_neighbours_ang": [2.29, 2.29, 2.36, 2.37, 2.37, 2.39, 2.44, 2.44, 2.47, 2.5], "each_atom's_nearest_in_the_slab_ang": ["Se 2.89", "Se 2.31, Se 2.37", "Se 2.46", "Se 2.35, Se 2.35, Se 2.42, Pt 2.65", "Se 2.27, Se 2.28", "Se 2.34, Se 2.35, Se 2.37"], "heights_over_the_clean_slab's_highest_atom_but_H_ang": [2.55, 1.36, 1.78, 1.0, 1.25, 1.07], "largest_move_of_a_slab_atom_but_H_ang": 0.32, "bader_charge_e": 1.0, "atoms'_Hirshfeld_moments_muB": [1.0, 0.7, 1.0, 0.5, 0.1, 0.2], "moment_of_the_cell_muB": 3.5, "work_function_eV": 4.54, "binding_within_the_cluster_lifted_off_and_frozen_eV": 13.07, "binding_of_that_frozen_cluster_to_the_slab_eV": 5.95, "distance_to_its_periodic_image_ang": 10.7, "atoms_from_its_middle_ang": ["Ni 0.01 -0.11 1.05", "Ni 1.01 1.68 -0.14", "Ni -1.24 1.74 0.28", "Ni -1.65 -0.46 -0.50", "Ni 0.04 -2.25 -0.25", "Ni 1.82 -0.60 -0.43"], "nearest_slab_atoms_ang": ["Se -1.83 -2.68 -1.47", "Se 1.93 -2.70 -1.44", "Se 0.13 0.34 -1.81", "Se -3.60 0.31 -1.54", "Se 3.70 0.30 -1.53", "Se 1.88 3.43 -1.47", "Se -1.74 3.40 -1.47", "Pt -1.84 -0.75 -3.13", "Pt 1.95 -0.74 -3.13", "Pt 0.05 -3.87 -2.76", "Pt 0.06 2.51 -2.99"]}, "reacted": {"shape": "three-dimensional", "distances_between_neighbours_ang": [2.32, 2.39, 2.41, 2.41, 2.51, 2.54, 2.55, 2.71], "each_atom's_nearest_in_the_slab_ang": ["Se 2.31, Se 2.34, Pt 2.52", "Se 2.25, Se 2.36, Se 2.38, Pt 2.57", "Se 2.24, Se 2.32, Se 2.41", "Se 2.45, Se 2.51, Se 2.55, Pt 2.66, Pt 2.69, Pt 2.73", "Se 2.29, Se 2.31, Se 2.33, Pt 2.55", "Se 2.26, Se 2.28, Se 2.29, Pt 2.57"], "heights_over_the_clean_slab's_highest_atom_but_H_ang": [-0.63, -0.78, 1.24, -0.44, -0.05, -0.01], "slab_bonds_parted": {"Pt–Se": 10}, "largest_move_of_a_slab_atom_but_H_ang": 1.77, "bader_charge_e": 2.21, "atoms'_Hirshfeld_moments_muB": [0.5, 0.6, 0.4, 0.8, 0.8, 0.4], "moment_of_the_cell_muB": 4.0, "highest_filled_and_lowest_empty_level_on_the_mesh_from_the_vacuum_eV": [-5.2, -4.94], "distance_to_its_periodic_image_ang": 10.0, "atoms_from_its_middle_ang": ["Ni 1.96 -0.42 -0.52", "Ni 1.00 1.90 -0.67", "Ni 1.03 0.76 1.35", "Ni -0.58 -0.28 -0.32", "Ni -0.66 -2.66 0.06", "Ni -2.74 0.70 0.10"], "nearest_slab_atoms_ang": ["Se 0.94 -1.48 1.26", "Se 1.03 2.89 -2.69", "Se -4.67 1.83 0.43", "Se -2.64 -1.54 0.52", "Se -0.77 -4.92 0.40", "Se -0.90 1.90 0.75", "Se 2.96 -0.45 -2.62", "Se 3.04 1.80 0.53", "Pt 2.96 -2.58 -1.32", "Pt -0.78 -2.03 -2.41", "Pt 0.55 0.34 -2.66", "Pt -2.17 0.39 -2.39", "Pt -0.77 3.84 -1.12", "Pt 2.90 3.85 -1.11", "Pt 4.73 0.64 -1.08", "Se 4.74 -1.55 0.13", "Se 1.07 4.95 0.18", "Se 1.09 -3.64 -2.56", "Se -4.49 -0.43 -2.50", "Se -2.60 2.83 -2.49", "Se -2.64 -3.63 -2.51"]}}, "states_in_HSE06+D3(BJ)": {"flat": {"moment_of_the_cell_muB": 2.0, "highest_filled_and_lowest_empty_level_on_the_mesh_from_the_vacuum_eV": [-4.6, -4.17]}, "heaped": {"moment_of_the_cell_muB": 6.0, "highest_filled_and_lowest_empty_level_on_the_mesh_from_the_vacuum_eV": [-4.42, -4.2]}, "clean slab": {"band_edges_from_the_vacuum_on_a_3x3_mesh_through_Gamma_eV": [-6.08, -4.12]}, "D3's_part_of_heaped_less_flat_which_can_jump_with_coordination_eV": 0.0}, "lone_adatom": {"binding_against_the_free_atom_eV": {"r²SCAN+rVV10": 2.71, "PBEsol": 3.57, "rev-vdW-DF2": 2.95, "HSE06+D3(BJ)": 1.62}, "in_r²SCAN+rVV10": {"each_atom's_nearest_in_the_slab_ang": ["Se 2.24, Se 2.24, Se 2.24"], "heights_over_the_clean_slab's_highest_atom_but_H_ang": [0.22], "largest_move_of_a_slab_atom_but_H_ang": 0.21, "bader_charge_e": 0.39, "atoms'_Hirshfeld_moments_muB": [0.0], "moment_of_the_cell_muB": 0.0, "highest_filled_and_lowest_empty_level_on_the_mesh_from_the_vacuum_eV": [-5.21, -4.69]}}, "free_atom's_unpaired_electrons": {"r²SCAN+rVV10": 2.0, "PBEsol": 2.0, "rev-vdW-DF2": 2.0, "HSE06+D3(BJ)": 2.0}, "bulk_metal_cohesive_energy_eV": {"r²SCAN+rVV10": 4.85, "PBEsol": 5.46, "rev-vdW-DF2": 4.88}, "clean_slab_in_r²SCAN+rVV10": {"band_edges_from_the_vacuum_on_a_3x3_mesh_through_Gamma_eV": [-5.95, -4.36]}, "other_runs": "Those of the lone adatom, the clean slab and the other references are in this pair's record of two atoms, and each smaller cluster's in its own.", "notes_on_the_results": {"doubts": ["With 6 Ni a learned potential gave a lower structure that came too near its periodic image, such as an endless chain, so a larger cell may hold a lower and longer shape.", "With 2, 3, 4, 5 and 6 Ni a reacted structure lies lower in r²SCAN+rVV10, so the intact ones that the energies use are only metastable.", "The program questioned the state or energy of the flat cluster in HSE06+D3(BJ) (dispersion_reference_change), the heaped cluster in HSE06+D3(BJ) (lost_charge_order) and the free atom in rev-vdW-DF2 (unfinished_search)."]}, "run_times": ["relaxations with a learned potential, and not DFT, 5 runs (54 atoms): 1 to 30 s each on one shared H100.", "search for a cluster's structures on the learned potential PET-MAD-S v1.6.0 (54 atoms): 255 s on 8 vCPUs (Intel Xeon).", "search for a cluster's structures on the learned potential PET-OMat-S v1.0.0 (54 atoms): 420 s on 8 vCPUs (AMD EPYC).", "r²SCAN+rVV10 points of a first look at a cluster, in the DFT code, 10 runs (54 atoms): 114 to 271 s each on 8 vCPUs (AMD EPYC).", "r²SCAN+rVV10 points of a first look at a cluster (first steps chosen on PET-MAD-S v1.6.0, corrected to them), in the DFT code, 8 runs (54 atoms): 114 to 209 s each on 8 vCPUs (AMD EPYC).", "r²SCAN+rVV10 points of a first look at a cluster (first steps chosen on PET-OMat-S v1.0.0, corrected to them), in the DFT code, 6 runs (54 atoms): 141 to 225 s each on 8 vCPUs (AMD EPYC).", "r²SCAN+rVV10 points that relax a cluster (first steps chosen on PET-OMat-S v1.0.0, corrected to them), in the DFT code, 4 runs (54 atoms): 74 to 170 s each on 8 vCPUs (AMD EPYC).", "r²SCAN+rVV10 points that relax a cluster, in the DFT code, 4 runs (54 atoms): 234 to 535 s each on 8 vCPUs (AMD EPYC).", "r²SCAN+rVV10 points that relax a cluster (first steps chosen on PET-MAD-S v1.6.0, corrected to them), in the DFT code (54 atoms): 810 s on 8 vCPUs (AMD EPYC).", "r²SCAN+rVV10 points that relax a cluster, with the search for lower states, in the DFT code, 3 runs (54 atoms): 1,165 to 1,283 s each on 16 vCPUs (AMD EPYC).", "r²SCAN+rVV10 points that relax a cluster, with the search for lower states (first steps chosen on PET-OMat-S v1.0.0, corrected to them), in the DFT code, 2 runs (54 atoms): 1,290 to 1,570 s each on 16 vCPUs (AMD EPYC).", "PBEsol points that relax a cluster, with the search for lower states, in the DFT code (54 atoms): 887 s on 16 vCPUs (Intel Xeon 6975P-C).", "rev-vdW-DF2 points that relax a cluster, with the search for lower states, in the DFT code (54 atoms): 1,218 s on 16 vCPUs (Intel Xeon).", "HSE06+D3(BJ) single point of a cluster on its slab, with the search for lower states, in the DFT code, 2 runs (54 atoms): 6,972 to 13,083 s each on 32 vCPUs (AMD EPYC, Intel Xeon).", "r²SCAN+rVV10 single points of a cluster lifted off its slab, with the search for lower states, in the DFT code, 2 runs (6 atoms): 497 to 1,250 s each on 8 vCPUs (AMD EPYC).", "PBEsol points that relax a cluster, with the search for lower states (first steps chosen on PET-OMat-S v1.0.0, corrected to them), in the DFT code (54 atoms): 396 s on 16 vCPUs (Intel Xeon 6975P-C).", "rev-vdW-DF2 points that relax a cluster, with the search for lower states (first steps chosen on PET-OMat-S v1.0.0, corrected to them), in the DFT code (54 atoms): 399 s on 16 vCPUs (Intel Xeon).", "r²SCAN+rVV10 points that relax a cluster, with the search for lower states, in the DFT code, 2 runs (54 atoms): 53 to 56 s each on one H100.", "PBEsol points that relax a cluster, with the search for lower states, in the DFT code, 3 runs (54 atoms): 43 to 73 s each on one H100.", "rev-vdW-DF2 points that relax a cluster, with the search for lower states, in the DFT code, 3 runs (54 atoms): 33 to 97 s each on one H100.", "HSE06+D3(BJ) single point of a cluster on its slab, with the search for lower states, in the DFT code, 2 runs (54 atoms): 281 to 295 s each on one H100.", "r²SCAN+rVV10 single points of a cluster lifted off its slab, with the search for lower states, in the DFT code, 2 runs (6 atoms): 29 s each on one H100."]}